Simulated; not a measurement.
{"reaction": "AlF3 + HN(CH3)2 → Al(N(CH3)2)F2 + HF", "what": "Protolysis in the gas: the N(CH3)2 of HN(CH3)2 takes the place of F on Al, and that leaves with its H.", "about": "One reaction of two uncharged molecules in the gas. The first is a precursor for atomic layer or chemical vapour deposition, a fragment of one or the product of its earlier exchanges, and the other a co-reactant, etchant, by-product or radical that it may meet. Such reactions run where doses overlap, and are only analogues of those on a surface. The reaction was listed by rule, so the same pair may react faster in another way, and its molecules may never have been made. Each is taken as a monomer, though some, such as BH3 and many of Al's, dimerise. Formulas show which atoms are joined, and no multiple bonds.", "method": {"program": "PySCF 2.15.1, in Gaussian basis sets with density fitting. Elements beyond Kr have scalar-relativistic core potentials, and lighter ones no relativity.", "search": "The learned potential OrbMol-v2 searched each molecule's shapes, conformers and spins. It sought the path from random guesses with the bonds half made, and by drawing the free molecules together, and followed each saddle down on both sides. Isomers of one complex are taken to interconvert freely.", "structures": "The lowest few forms of each molecule and the lowest path's saddles were relaxed in ωB97X-D3(BJ), in def2-TZVP with def2-SVP on C and H. So were that path's intermediates, and the reactants' complex and the deepest one where the potential binds them by over 34 kJ/mol, in one whole spin. That functional also gave the harmonic vibrations (by finite differences), the dipoles, the Mayer bond orders and the Hirshfeld charges, whose free atoms are spherical, spin-restricted Hartree–Fock ones.", "energies": "Single points on those structures in def2-TZVPD, with no counterpoise correction. ωB97M-V is the main method, and each molecule has the spin that is lowest in it. Open shells are unrestricted, and so is a singlet saddle, pair's complex or molecule with a partly filled d shell, where ωB97X-D3(BJ) finds that lower. Those states were tested for stability only in that functional, from which the others start. The d⁰ molecules of Cr, Ru and Os were tested too, unless a doubt says otherwise, but are taken as open shells only where all four functionals prefer that by 8 kJ/mol or more, since exact exchange favours it. Other singlet molecules are restricted and untested. r²SCAN has no exact exchange, and usually puts barriers too low. Spin–orbit coupling is left out, but for the levels of free O, OH and halogen atoms, which are from separate first-order PBE0 runs in our DFT code.", "CCSD(T)": "On restricted Hartree–Fock orbitals with a frozen core, in def2-TZVPP, plus MP2's change on going to def2-QZVPP. It isn't extrapolated to a complete basis. Transition metals' outer s and p shells, and the d shells of Ga to Br and In to I, are correlated in these valence bases with no counterpoise correction, which overbinds their saddles and complexes (by up to 26 kJ/mol, or 39%, in a few tests in MP2).", "thermal_terms": "Ideal gases at 1 bar, of rigid rotors with unscaled harmonic vibrations, each in one conformer. The entropy of modes under about 100 cm⁻¹ is damped by Grimme's formula. All the methods share these terms.", "rates": "Transition-state theory from the free reactants over each saddle, with Eckart's tunnelling. That is in series with their meeting, as hard spheres 5 Å across, and with the products' parting, by detailed balance with such a meeting (or for a single product, with its falling apart at kT/h). They're forward rates, in the limit of high pressure, with any complex in a steady state. An error of 10 kJ/mol changes one eightfold at 300 °C. The shared entropies' error can be tenfold too, and isn't in the spread."}, "known_errors": ["Against measurements on small molecules, ωB97M-V missed three of our five marks. Its reaction enthalpies are off by 7 kJ/mol on average (8%) in 27 cases with no transition metal, which passed, and by 20 (24%) in 14 with one, which missed. Its 16 rates of abstraction are off threefold on average, which passed. Its 12 other rates are off twentyfold, and their changes between like cases by 106%, which missed. The worst are its only two of transition metals: Ti(NMe2)4 with NH3 is ten million times too slow, for no known reason, and Fe(CO)4 with H2, which changes spin, 20,000 times too fast. Its 20 activation energies are off by 7 kJ/mol (42%), which missed. In that order CCSD(T), which lacks that Ti case, is off by 6%, 16%, elevenfold, eightfold and 21%. Four more cases have no calculated rate. Nearly all the rates are of silanes and germanes, and none is of Mo, W, Ru, Rh or Ir, nor of an exchange between centres, a silylation, an addition to an oxo or a transfer of O.", "In 47 random cases with a rate, most of them small, a separate search from other random starts gave one over ten times higher in 1 (2%), by 300,000 times, and over ten times lower in 2.", "DFT refines only the potential's lowest saddle for a stage, unless that fails. "], "molecules": {"AlF3": {"spin": "singlet", "reacting_bonds": ["Al–F 1.64 Å, order 1.15"], "charges_e": ["Al +0.86"], "dipole_D": 0.0, "symmetry_number": 6}, "HN(CH3)2": {"spin": "singlet", "reacting_bonds": ["H–N 1.01 Å, order 0.98"], "dipole_D": 1.07, "symmetry_number": 1}, "Al(N(CH3)2)F2": {"spin": "singlet", "reacting_bonds": ["Al–N 1.75 Å, order 1.23"], "charges_e": ["Al +0.73"], "dipole_D": 2.44, "symmetry_number": 2}, "HF": {"spin": "singlet", "reacting_bonds": ["H–F 0.93 Å, order 0.97"], "dipole_D": 1.9, "symmetry_number": 1}}, "reaction_enthalpy_at_298_K_kJ_mol": {"ωB97M-V": 77.5, "PW6B95-D3(BJ)": 77.9, "PBE0-D3(BJ)": 74.0, "r²SCAN-D4": 80.4, "CCSD(T)": 80.0, "range": "6.4 kJ/mol, 8% of their mean size", "signs": "agree"}, "of_which_zero_point_kJ_mol": -8.1, "reaction_entropy_at_298_K_J_mol_K": -16.7, "ωB97M-V_reaction_free_energy_at_1_bar_kJ_mol": {"100 °C": 84.0, "200 °C": 85.8, "300 °C": 87.4, "400 °C": 88.9}, "paths": [{"whole_spin": "singlet", "tries": 64, "path": "The lowest found. A lower one may exist.", "stages": [{"no_barrier": "On the potential the free products can fall together into the reactants' complex with no barrier. ωB97X-D3(BJ) single points at 21 places on that approach, from +1 to -294 kJ/mol over those molecules in their lowest spins, show none over 4 kJ/mol, though one between two of them wouldn't show, and that functional and basis tend to bind more than ωB97M-V does."}], "lowest_complexes_found": [{"what": "the reactants' complex", "enthalpy_over_the_free_reactants_at_298_K_kJ_mol": {"ωB97M-V": -187.9, "PW6B95-D3(BJ)": -185.6, "PBE0-D3(BJ)": -187.6, "r²SCAN-D4": -191.6, "range": "6.0 kJ/mol, 3% of their mean size", "signs": "agree"}, "entropy_at_298_K_J_mol_K": -159.9, "parting": ["Al–F 1.67 Å, order 1.05", "H–N 1.02 Å, order 0.94"], "forming": ["Al–N 1.98 Å, order 0.60", "H–F 2.95 Å, order 0.00"], "charge_on_the_first_reactants_atoms_e": -0.39}]}], "rates": {"no_saddle": "The methods enter only by the reaction's free energy, so their agreement says nothing of the rate's error.", "°C": [100, 200, 300, 400], "log10_rate_constant_cm3_per_molecule_and_s": {"ωB97M-V": [-21.0, -18.7, -17.1, -16.0], "PW6B95-D3(BJ)": [-21.1, -18.7, -17.2, -16.1], "PBE0-D3(BJ)": [-20.5, -18.3, -16.8, -15.8], "r²SCAN-D4": [-21.4, -19.0, -17.4, -16.3], "CCSD(T)": [-21.4, -19.0, -17.4, -16.2], "range": [0.9, 0.7, 0.6, 0.5]}, "ωB97M-V_log10_chance_per_collision": [-11.6, -9.4, -7.8, -6.8], "ωB97M-V_limited_at_300_°C_by": "the products' parting, so this is only a ceiling, and the need to line up can make the real rate far lower"}, "doubts": ["Some of these results are doubtful; see the notes after them."], "notes_on_the_results": {"doubts": ["At 100 °C and 1 bar a complex's free energy in ωB97M-V is 128 kJ/mol under both the free reactants' and the products'. So once collisions have cooled it the pair can be held there, and the products may come far more slowly than this rate, which counts only free reactants."]}, "run_times": ["search over shapes, conformers and spins, with the learned potential OrbMol-v2, 4 runs (2 to 12 atoms): 12 to 30 s each on 4 vCPUs (AMD EPYC).", "ωB97X-D3(BJ) relaxations and vibrations, and single points in four functionals, in PySCF, 3 runs (2 to 10 atoms): 10 to 95 s each on 4 vCPUs (AMD EPYC).", "ωB97X-D3(BJ) relaxations and vibrations, and single points in four functionals, in PySCF (12 atoms): 308 s on 8 vCPUs (Intel Xeon).", "search for a reaction's path, with the learned potential OrbMol-v2 (14 atoms): 285 s on 16 vCPUs (AMD EPYC).", "ωB97X-D3(BJ) single points along a path, in PySCF (14 atoms): 148 s on 8 vCPUs (Intel Xeon).", "ωB97X-D3(BJ) relaxation of a complex, its vibrations, and single points in four functionals, in PySCF (14 atoms): 399 s on 8 vCPUs (AMD EPYC).", "CCSD(T) in a triple-zeta basis, and MP2 in that and a quadruple-zeta one, in PySCF, 3 runs (2 to 10 atoms): 4 to 91 s each on 4 vCPUs (AMD EPYC).", "CCSD(T) in a triple-zeta basis, and MP2 in that and a quadruple-zeta one, in PySCF (12 atoms): 522 s on 16 vCPUs (AMD EPYC)."]}